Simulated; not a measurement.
{"formula": "Sm2SeO6", "space_group": "P2_1/c", "property": "effective masses", "method": {"name": "r²SCAN without spin–orbit coupling or phonons, as the bare bands' conductivity masses, averaged over each edge's carriers at 300 K", "program": "Our DFT code and BoltzTraP2 26.3.1"}, "notes": ["A carrier's mass is the harmonic mean over directions.", "The distance to the next band is the least at one k-point, among the states within 0.1 eV of the edge.", "Real 4f levels, which are left out, can lie within the gap, and then take the place of a band edge.", "Coordinates of k are in the reciprocal axes of the conventional cell.", "The remaining notes are on the crystal's structure and ground state.", "Sm is calculated as trivalent, with its 4f electrons held in the core, so their moment and levels are left out. Its PAW file is pslibrary's, regenerated with an added f projector that was set by agreement with VASP.", "Sm's empty 4f level may really lie below the conduction band, and narrow the gap.", "The gap in r²SCAN is usually too narrow, unless a real 4f level lies inside it."], "caution": "Some of these results are doubtful; see the notes after them.", "values": {"electron_mass_mₑ": 1.1, "electron_masses_by_direction_mₑ": {"along b": 0.71, "at 9° from c": 1.1, "at 9° from the normal to the bc plane": 2.0}, "electron_density_of_states_mass_mₑ": 1.1, "effective_density_of_conduction_states_at_300_K_per_cm3": 2.7e+19, "conduction_bottom_at": "Γ", "distance_to_the_next_conduction_band_eV": 0.35, "hole_mass_mₑ": 5.1, "hole_masses_by_direction_mₑ": {"along b": 2.1, "at 8° from c": 12, "at 8° from the normal to the bc plane": 39}, "hole_density_of_states_mass_mₑ": 14, "effective_density_of_valence_states_at_300_K_per_cm3": 1.3e+21, "valence_top_at": "near k = (0.28, 0.47, −0.1)", "distance_to_the_next_valence_band_eV": 0.0}, "structure": {"cell": {"a": 5.26, "b": 5.913, "c": 8.813, "beta": 122.85}, "sites": [["Sm", "4e", 0.2788, 0.0844, 0.7469], ["Se", "2a", 0, 0, 0], ["O", "4e", 0.1249, 0.0381, 0.2307], ["O", "4e", 0.2076, 0.7338, 0.057], ["O", "4e", 0.3268, 0.1542, 0.0414]], "relaxed_in": "r²SCAN", "starting_structure": "a guess, made by putting other elements into another crystal's structure, and relaxing or resizing it with learned potentials"}, "ground_state": {"method": "r²SCAN", "program": "our DFT code", "energy_above_hull_meV_per_atom": 0, "magnetic_order_without_4f_moments": "none"}, "notes_on_the_results": {"on_the_method": {"known_error": "We have no test on bands as narrow as its holes', whose masses depend strongly on the functional, and whose real carriers often hop as small polarons."}}, "run_times": {"this_property": ["Our DFT code, r²SCAN single point with band energies, 5 runs (18 atoms, 40 k-points): from 6 s (bands at 74 k-points) to 26 s (bands at 254 k-points) on 16 vCPUs, summing to 95 s.", "Our DFT code, r²SCAN single point with band energies (18 atoms, 40 k-points, bands at 1 k-point): 11 s on 4 vCPUs (Intel Xeon).", "BoltzTraP2, band interpolation and Boltzmann transport (18 atoms, 6 bands, 585 irreducible k-points): 6 s on 4 vCPUs (AMD EPYC).", "Together these used 26 vCPU-minutes."]}}